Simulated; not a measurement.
{"series": "Adsorption of compounds of Al on Si(111), with one Cl on each top Si atom, beyond DFT", "what_changes": "the ligands", "about": "These values are gathered from the members' own records, and the series may have further members that aren't given here. A pair of members is compared in the methods that have both. The methods disagree on it if two put it in opposite orders, each by more than any stated margin, and it's otherwise too close to tell if one is within that margin. Signs are counted likewise. A percentage is null where the mean size is within the margin. Agreement between methods doesn't show that they're right.", "quantities": [{"quantity": "adsorption energy, in eV", "methods_and_checks": ["Plane-wave PAW DFT, with one adsorbate in a periodic slab's cell. A learned potential proposed the poses, r²SCAN+rVV10 relaxed the best, and the other functionals took its lowest structure, which they relaxed again on metals and left as it was elsewhere, so another form may be lower in them. Each value is for the lowest structure found in which the adsorbate stays whole, counted from the clean slab and the free adsorbate, and is negative for binding. A member that reacted in every start, or in effect in its lowest structure, is missing. Reactions weren't searched for and no barrier was calculated, so a member with no remark on a lower product may be only metastable too. Members can also differ in their cell, as each one's coverage shows, and unlike surfaces in their slab's thickness and in how fully they're ended. The methods beyond DFT are single points on r²SCAN+rVV10's structures. The RPA takes the whole slab and PBEsol's orbitals, and rSE adds renormalised single excitations. A CCSD(T)-corrected value is RPA+rSE's on the slab, or failing that r²SCAN+rVV10's, plus CCSD(T)'s difference from it on a capped cluster."], "members": [{"member": "AlCl3", "note": "0.9 per nm²; no bond to the surface; counted from the monomer, though its vapour can be largely dimers; in r²SCAN+rVV10 its class is unchecked against measurements; in CCSD(T) its class is unchecked against measurements", "CCSD(T)-corrected": -0.34, "RPA+rSE": -0.35, "RPA": -0.27, "r²SCAN+rVV10": -0.36, "rev-vdW-DF2": -0.32, "RPBE-D3": -0.3, "HSE06-D3": -0.43, "ωB97M-V": -0.41}, {"member": "AlMe2Cl", "note": "0.9 per nm²; no bond to the surface; counted from the monomer, though its vapour can be largely dimers; in r²SCAN+rVV10 its class is unchecked against measurements; in CCSD(T) its class is unchecked against measurements", "CCSD(T)-corrected": -0.37, "RPA+rSE": -0.37, "RPA": -0.29, "r²SCAN+rVV10": -0.38, "rev-vdW-DF2": -0.35, "RPBE-D3": -0.34, "HSE06-D3": -0.43, "ωB97M-V": -0.43}, {"member": "AlMe3", "note": "0.9 per nm²; no bond to the surface; counted from the monomer, though its vapour can be largely dimers; the search also met a lower product of a reaction, at -1.47 eV in r²SCAN+rVV10; in r²SCAN+rVV10 its class is unchecked against measurements; in CCSD(T) its class is unchecked against measurements", "CCSD(T)-corrected": -0.36, "RPA+rSE": -0.37, "RPA": -0.28, "r²SCAN+rVV10": -0.38, "rev-vdW-DF2": -0.34, "RPBE-D3": -0.34, "HSE06-D3": -0.41, "ωB97M-V": -0.42}], "agreement": {"margin": 0.05, "all methods": {"on_each_member's_sign": {"agree": 3, "disagree": 0}, "on_each_pair's_order": {"agree": 0, "disagree": 0, "too_close_to_tell": 3}}, "RPA+rSE against CCSD(T)-corrected": {"on_each_member's_sign": {"agree": 3, "disagree": 0}, "on_each_pair's_order": {"agree": 0, "disagree": 0, "too_close_to_tell": 3}, "mean_difference": -0.00667, "mean_absolute_difference_as_percent_of_the_mean_size": 1.9, "mean_absolute_difference_in_changes_between_members_as_percent_of_their_mean_size": null}, "RPA against CCSD(T)-corrected": {"on_each_member's_sign": {"agree": 3, "disagree": 0}, "on_each_pair's_order": {"agree": 0, "disagree": 0, "too_close_to_tell": 3}, "mean_difference": 0.0767, "mean_absolute_difference_as_percent_of_the_mean_size": 21.5, "mean_absolute_difference_in_changes_between_members_as_percent_of_their_mean_size": null}, "r²SCAN+rVV10 against CCSD(T)-corrected": {"on_each_member's_sign": {"agree": 3, "disagree": 0}, "on_each_pair's_order": {"agree": 0, "disagree": 0, "too_close_to_tell": 3}, "mean_difference": -0.0167, "mean_absolute_difference_as_percent_of_the_mean_size": 4.7, "mean_absolute_difference_in_changes_between_members_as_percent_of_their_mean_size": null}, "rev-vdW-DF2 against CCSD(T)-corrected": {"on_each_member's_sign": {"agree": 3, "disagree": 0}, "on_each_pair's_order": {"agree": 0, "disagree": 0, "too_close_to_tell": 3}, "mean_difference": 0.02, "mean_absolute_difference_as_percent_of_the_mean_size": 5.6, "mean_absolute_difference_in_changes_between_members_as_percent_of_their_mean_size": null}, "RPBE-D3 against CCSD(T)-corrected": {"on_each_member's_sign": {"agree": 3, "disagree": 0}, "on_each_pair's_order": {"agree": 0, "disagree": 0, "too_close_to_tell": 3}, "mean_difference": 0.03, "mean_absolute_difference_as_percent_of_the_mean_size": 8.4, "mean_absolute_difference_in_changes_between_members_as_percent_of_their_mean_size": null}, "HSE06-D3 against CCSD(T)-corrected": {"on_each_member's_sign": {"agree": 3, "disagree": 0}, "on_each_pair's_order": {"agree": 0, "disagree": 0, "too_close_to_tell": 3}, "mean_difference": -0.0667, "mean_absolute_difference_as_percent_of_the_mean_size": 18.7, "mean_absolute_difference_in_changes_between_members_as_percent_of_their_mean_size": null}, "ωB97M-V against CCSD(T)-corrected": {"on_each_member's_sign": {"agree": 3, "disagree": 0}, "on_each_pair's_order": {"agree": 0, "disagree": 0, "too_close_to_tell": 3}, "mean_difference": -0.0633, "mean_absolute_difference_as_percent_of_the_mean_size": 17.8, "mean_absolute_difference_in_changes_between_members_as_percent_of_their_mean_size": null}}}]}